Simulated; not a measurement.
{"series": "Wet etching by OH⁻ with N(CH₃)₄⁺, with 3 further water molecules: Si–GeH₃, with H or OH on the centre", "what_changes": "the number of OH groups on the centre", "about": "These values are gathered from the members' own records, and the series may have further members that aren't given here. A pair of members is compared in the methods that have both. The methods disagree on it if two put it in opposite orders, each by more than any stated margin, and it's otherwise too close to tell if one is within that margin. Signs are counted likewise. A percentage is null where the mean size is within the margin. Agreement between methods doesn't show that they're right.", "quantities": [{"quantity": "the free-energy barrier at 25 °C, in kJ/mol, as the largest rise from the separate reactants, their complex or an intermediate", "methods_and_checks": ["Each cluster is a free molecule, whose name gives the bond that breaks after a dash, or as atoms 1 and 2 of its SMILES, and one step's rate isn't a film's etch rate. The functionals' values are def2-TZVPD single points by PySCF 2.15.1, in SMD water unless another continuum is named, on B3LYP-D4's structures, which a learned potential proposed, and with B3LYP-D4's vibrations. Any CCSD(T) is Psi4 1.11's DLPNO, with MP2's correction to the basis limit and ωB97M-V's solvation. The separate reactants are the cluster alone, and the etchant with its waters, each at 1 mol/L but for water, which is pure. Every method's barrier is along the path whose top is the lowest found by ωB97M-V, though it may start from a minimum beside that path, and every method's highest free energy is on that same path, which needn't be the lowest by the other methods. These calculations missed their check against measurements. ωB97M-V's barriers are 13 kJ/mol (17%) off on average for molecules in water, and order 49 of 53 clearly different pairs rightly, but its differences are about as far off as the measured ones are large. Against films' etch rates it's 27 kJ/mol (30%) off for Si, Ge and their compounds, and 44 (54%) too low for metals' oxides. It orders only 24 of 35 clear pairs of films rightly, and wrongly makes nitride faster than silica in dilute HF, and Ge slower than Si in H₂O₂.", "Water's own path also runs in such a bath, so a barrier above water's doesn't mean that this etchant slows the step.", "The etchant's parts start together, and the cost of bringing them together from a dilute bath is left out."], "members": [{"member": "SiH₃–GeH₃", "note": "Associative. Its zero leaves out the coming together of C₄H₁₂N⁺ and OH⁻ from a dilute bath, whose free energy is +6 kJ/mol by ωB97M-V at 1 mol/L, from three waters round each.", "ωB97M-V": 45.9, "PBE0-D3(BJ)": 47.8, "r²SCAN-D4": 47.4, "LC-ωPBE-D3(BJ)": 49.6, "ωB97M-V in C-PCM": 39.2}, {"member": "SiH₂(OH)–GeH₃", "note": "Associative. Its zero leaves out the coming together of C₄H₁₂N⁺ and OH⁻ from a dilute bath, whose free energy is +6 kJ/mol by ωB97M-V at 1 mol/L, from three waters round each.", "ωB97M-V": 50.5, "PBE0-D3(BJ)": 51.7, "r²SCAN-D4": 52.7, "LC-ωPBE-D3(BJ)": 49.2, "ωB97M-V in C-PCM": 53.4}, {"member": "SiH(OH)₂–GeH₃", "note": "Associative. Its zero leaves out the coming together of C₄H₁₂N⁺ and OH⁻ from a dilute bath, whose free energy is +6 kJ/mol by ωB97M-V at 1 mol/L, from three waters round each.", "ωB97M-V": 44.8, "PBE0-D3(BJ)": 48.9, "r²SCAN-D4": 46.7, "LC-ωPBE-D3(BJ)": 45.1, "ωB97M-V in C-PCM": 37.9}, {"member": "Si(OH)₃–GeH₃", "note": "Associative. Its zero leaves out the coming together of C₄H₁₂N⁺ and OH⁻ from a dilute bath, whose free energy is +6 kJ/mol by ωB97M-V at 1 mol/L, from three waters round each.", "ωB97M-V": 56.0, "PBE0-D3(BJ)": 62.4, "r²SCAN-D4": 60.0, "LC-ωPBE-D3(BJ)": 57.6, "ωB97M-V in C-PCM": 63.1}], "agreement": {"margin": 4.0, "all methods": {"on_each_member's_sign": {"agree": 4, "disagree": 0}, "on_each_pair's_order": {"agree": 3, "disagree": 0, "too_close_to_tell": 3}}, "PBE0-D3(BJ) against ωB97M-V": {"on_each_member's_sign": {"agree": 4, "disagree": 0}, "on_each_pair's_order": {"agree": 3, "disagree": 0, "too_close_to_tell": 3}, "mean_difference": 3.4, "mean_absolute_difference_as_percent_of_the_mean_size": 6.9, "mean_absolute_difference_in_changes_between_members_as_percent_of_their_mean_size": 46.6}, "r²SCAN-D4 against ωB97M-V": {"on_each_member's_sign": {"agree": 4, "disagree": 0}, "on_each_pair's_order": {"agree": 5, "disagree": 0, "too_close_to_tell": 1}, "mean_difference": 2.4, "mean_absolute_difference_as_percent_of_the_mean_size": 4.9, "mean_absolute_difference_in_changes_between_members_as_percent_of_their_mean_size": 20.4}, "LC-ωPBE-D3(BJ) against ωB97M-V": {"on_each_member's_sign": {"agree": 4, "disagree": 0}, "on_each_pair's_order": {"agree": 4, "disagree": 0, "too_close_to_tell": 2}, "mean_difference": 1.08, "mean_absolute_difference_as_percent_of_the_mean_size": 3.5, "mean_absolute_difference_in_changes_between_members_as_percent_of_their_mean_size": 42.7}, "ωB97M-V in C-PCM against ωB97M-V": {"on_each_member's_sign": {"agree": 4, "disagree": 0}, "on_each_pair's_order": {"agree": 5, "disagree": 0, "too_close_to_tell": 1}, "mean_difference": -0.9, "mean_absolute_difference_as_percent_of_the_mean_size": 12.0, "mean_absolute_difference_in_changes_between_members_as_percent_of_their_mean_size": 135.1}}}, {"quantity": "the path's highest free energy above the separate reactants at 25 °C, in kJ/mol", "methods_and_checks": ["Each cluster is a free molecule, whose name gives the bond that breaks after a dash, or as atoms 1 and 2 of its SMILES, and one step's rate isn't a film's etch rate. The functionals' values are def2-TZVPD single points by PySCF 2.15.1, in SMD water unless another continuum is named, on B3LYP-D4's structures, which a learned potential proposed, and with B3LYP-D4's vibrations. Any CCSD(T) is Psi4 1.11's DLPNO, with MP2's correction to the basis limit and ωB97M-V's solvation. The separate reactants are the cluster alone, and the etchant with its waters, each at 1 mol/L but for water, which is pure. Every method's barrier is along the path whose top is the lowest found by ωB97M-V, though it may start from a minimum beside that path, and every method's highest free energy is on that same path, which needn't be the lowest by the other methods. These calculations missed their check against measurements. ωB97M-V's barriers are 13 kJ/mol (17%) off on average for molecules in water, and order 49 of 53 clearly different pairs rightly, but its differences are about as far off as the measured ones are large. Against films' etch rates it's 27 kJ/mol (30%) off for Si, Ge and their compounds, and 44 (54%) too low for metals' oxides. It orders only 24 of 35 clear pairs of films rightly, and wrongly makes nitride faster than silica in dilute HF, and Ge slower than Si in H₂O₂.", "Water's own path also runs in such a bath, so a barrier above water's doesn't mean that this etchant slows the step.", "The etchant's parts start together, and the cost of bringing them together from a dilute bath is left out."], "members": [{"member": "SiH₃–GeH₃", "ωB97M-V": 45.9, "PBE0-D3(BJ)": 47.8, "r²SCAN-D4": 47.4, "LC-ωPBE-D3(BJ)": 49.6, "ωB97M-V in C-PCM": 39.2}, {"member": "SiH₂(OH)–GeH₃", "ωB97M-V": 27.4, "PBE0-D3(BJ)": 27.2, "r²SCAN-D4": 27.6, "LC-ωPBE-D3(BJ)": 27.9, "ωB97M-V in C-PCM": 26.4}, {"member": "SiH(OH)₂–GeH₃", "ωB97M-V": 29.9, "PBE0-D3(BJ)": 31.4, "r²SCAN-D4": 26.8, "LC-ωPBE-D3(BJ)": 34.7, "ωB97M-V in C-PCM": 18.7}, {"member": "Si(OH)₃–GeH₃", "ωB97M-V": 32.4, "PBE0-D3(BJ)": 36.3, "r²SCAN-D4": 30.3, "LC-ωPBE-D3(BJ)": 38.7, "ωB97M-V in C-PCM": 25.6}], "agreement": {"margin": 4.0, "all methods": {"on_each_member's_sign": {"agree": 4, "disagree": 0}, "on_each_pair's_order": {"agree": 3, "disagree": 1, "too_close_to_tell": 2}}, "PBE0-D3(BJ) against ωB97M-V": {"on_each_member's_sign": {"agree": 4, "disagree": 0}, "on_each_pair's_order": {"agree": 4, "disagree": 0, "too_close_to_tell": 2}, "mean_difference": 1.77, "mean_absolute_difference_as_percent_of_the_mean_size": 5.5, "mean_absolute_difference_in_changes_between_members_as_percent_of_their_mean_size": 21.9}, "r²SCAN-D4 against ωB97M-V": {"on_each_member's_sign": {"agree": 4, "disagree": 0}, "on_each_pair's_order": {"agree": 3, "disagree": 0, "too_close_to_tell": 3}, "mean_difference": -0.875, "mean_absolute_difference_as_percent_of_the_mean_size": 5.1, "mean_absolute_difference_in_changes_between_members_as_percent_of_their_mean_size": 27.8}, "LC-ωPBE-D3(BJ) against ωB97M-V": {"on_each_member's_sign": {"agree": 4, "disagree": 0}, "on_each_pair's_order": {"agree": 4, "disagree": 0, "too_close_to_tell": 2}, "mean_difference": 3.83, "mean_absolute_difference_as_percent_of_the_mean_size": 11.3, "mean_absolute_difference_in_changes_between_members_as_percent_of_their_mean_size": 31.9}, "ωB97M-V in C-PCM against ωB97M-V": {"on_each_member's_sign": {"agree": 4, "disagree": 0}, "on_each_pair's_order": {"agree": 3, "disagree": 0, "too_close_to_tell": 3}, "mean_difference": -6.42, "mean_absolute_difference_as_percent_of_the_mean_size": 19.0, "mean_absolute_difference_in_changes_between_members_as_percent_of_their_mean_size": 52.9}}}]}